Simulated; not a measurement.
{"formula": "Ba5Cu2In", "space_group": "I4/mcm", "property": "orbital make-up of the electronic states", "method": {"name": "r²SCAN, with Löwdin's projections of the states", "program": "our DFT code", "known_error": "In our tests on 61 crystals, our DFT code and VASP agreed within 0.05 eV on a centre and 1 point on a share nine times in ten, but another choice of orbitals often changes a share by 10 to 60% of itself, and typically moves a centre by 0.1 eV, or by 0.3 for an early metal's d and 0.7 for a metal's p."}, "notes": ["Our DFT code projects the states on free atoms' orbitals, made orthogonal by Löwdin's method, and our own script averages over energy, so counts and shares are approximate.", "A shell's centre is the mean energy of the middle 80% of its filled states, over all its element's atoms, and its marks are the means around their 10% and 90% points. Its count includes its share of the bonds, so a formally empty shell has one too.", "Energies are from the Fermi level, and states are counted down to −12 eV, or −17 for Ba 5p, In 5s and In 5p. A shell may have gaps between its marks, so its centre is a mean and needn't be a level. Weight in a distant band can pull a mark far out, and the centre too.", "Densities of states are of both spins, and are converged to about 5%, except beside narrow peaks and in dips. Those at the Fermi level are averaged over about 0.1 eV, so beside a steep edge they take in its tail.", "The rest of the states lies in shells that aren't named, such as most elements' outer s, or in no orbital, as between the atoms. Most metals' empty p shells aren't projected on, so their neighbours' counts and shares take in part of that weight.", "The empty d shell of Ba is projected on for the shares, and not for the counts.", "The d shell of Ba is wide enough to take in part of the neighbours' states, so its weight at the Fermi level can be too high.", "These states are calculated without spin–orbit coupling, which would split Ba 5p and In 5p."], "values": {"filled_shells": {"Ba 5p": {"electrons_per_atom": 6.0, "centre_eV": -14.53, "lower_mark_eV": -14.9, "upper_mark_eV": -14.2}, "Cu 3d": {"electrons_per_atom": 9.9, "centre_eV": -2.87, "lower_mark_eV": -3.2, "upper_mark_eV": -2.5}, "In 5s": {"electrons_per_atom": 1.7, "centre_eV": -5.0, "lower_mark_eV": -5.2, "upper_mark_eV": -3.6}, "In 5p": {"electrons_per_atom": 3.5, "centre_eV": -0.86, "lower_mark_eV": -2.8, "upper_mark_eV": -0.2}}, "states_at_the_fermi_level_per_eV_per_atom": 0.87, "mean_states_per_eV_per_atom_in_ranges_from_the_fermi_level": {"−1.5 to 0 eV": 0.69, "−0.3 to 0 eV": 0.69, "0 to 0.3 eV": 1.19, "0 to 1.5 eV": 1.44}, "shares_at_the_fermi_level_percent": {"Ba 5d": 64, "In 5p": 16, "Cu 3d": 2, "the rest": 19}, "states_at_the_fermi_level_per_eV_per_atom_of_its_element": {"Ba 5d": 0.89, "Cu 3d": 0.052, "In 5s": 0.027, "In 5p": 1.1}}, "structure": {"cell": {"a": 8.853, "c": 16.381}, "sites": [["Ba", "4c", 0, 0, 0], ["Ba", "16l", 0.1762, 0.6762, 0.1392], ["Cu", "8h", 0.402, 0.902, 0], ["In", "4a", 0, 0, 0.25]], "relaxed_in": "r²SCAN", "starting_structure": "a guess, made by putting other elements into a known structure and scaling its cell"}, "ground_state": {"method": "r²SCAN", "program": "our DFT code", "energy_above_hull_meV_per_atom": 58, "magnetic_order": "none"}, "notes_on_the_results": {"notes": ["Within 1.5 eV of the Fermi level the density of states, per eV and atom and averaged over about 0.1 eV, is highest (2.10) at +1.20 eV. Within 1.5 eV of the Fermi level it is lowest (0.41) at −1.25 eV."]}, "run_times": {"this_property": ["Our DFT code, r²SCAN single point with density of states, 2 runs (16 atoms, 5×5×5 k-mesh, 9×9×9 k-mesh for the density of states): 82 to 90 s each on 16 vCPUs (Intel Xeon).", "Of these, the runs added for the analysis of the shells (methods run: r²SCAN) used 22 vCPU-minutes.", "Of these, the runs added for the analysis of the Fermi level (methods run: r²SCAN) used 24 vCPU-minutes.", "A calculation may also rest on runs that weren't added for it."]}}